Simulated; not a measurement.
{"film": "amorphous Ga–Zn oxide (Ga:Zn = 1:1)", "defect": "an added O₂ molecule", "series": "O₂ molecules in amorphous Ga–Zn oxide (Ga:Zn = 1:1), from site to site", "method": "Plane-wave PAW DFT in our DFT code, at the one k-point (¼, ¼, ¼) and at the film's own fixed lattice. r²SCAN found the structures, with the middle of a smooth cutoff at 330 eV in the searches and then at 540 eV. HSE06, DD-PBE0 and HISS are single points at those structures, at 510 eV. DD-PBE0 has 1/ε∞ = 0.306 of exact exchange, by the film's calculated ε∞, and HISS is a double range-separated hybrid. An even number of electrons was relaxed without spin, and then tested for a lower magnetic state in r²SCAN, but not in the hybrids. \"HSE06, relaxed\" is no single point, but has each structure converged again in HSE06. At each charge DFT relaxed starting structures about the site. Where a first round of those gave a form of the wanted sort, with an even number of electrons, a learned potential proposed more. The lowest form of that sort was taken, which needn't be the lowest in the cell. Where hops were searched, it then settled, step by step, into any lower minimum that it reaches with its charge kept, either over less than 0.2 eV or, if that minimum is no hop away, by a way no higher than its lowest hop. The film wasn't annealed about it. The two added O stay bonded: as a molecule at 0, a superoxide at −1 and a peroxide at −2. Unlike other even forms, the molecule was relaxed with spin, as a triplet, and has to keep at least 1.4 of its spin of 2 on its own atoms. Two separate added O may lie lower, and so may the charge −4, as two oxide ions. The first starts lay within about 3.5 Å of the chosen O, and were followed wherever they relaxed to. No dispersion correction was added, which would lower a molecule's energy in the film. Its turning and rattling are treated as harmonic vibrations, which is crude in a wide void. A hop moves the defect by over 1.5 Å, or changes which anions are bonded to each other. It keeps its charge all the way, and in r²SCAN has a barrier back of at least 0.15 eV. Ways on which the charge leaves for a band weren't aimed at, and don't count. A hop may only cross the void that it's in, and leaving that can take several times as much, so the lowest doesn't show how mobile it is. It starts beside its cell's widest void, so the barriers to leaving that are probably higher than those between narrower places. Only the triplet's moves to other voids were aimed at, and at most sites only to those in which the molecule has at least 1.6 of its spin. That shuts out narrow voids, and any where it shares its spin with the film's O. A way counts if it keeps 1.4 at every minimum, though it may have less at a saddle. Splitting, or bonding to the film's O as a singlet, may be easier. A hop's barrier is r²SCAN's highest saddle over the start, with no zero-point energy or correction for images. Where it has several, those within 0.1 eV of that one were tested too, and some lower ones, as where its prefactor is large. Its rate adds the waiting time over any of them that lengthens the wait by a quarter or more in some method. An untested one may still be the slowest. A rate is along that one way, and counts no time in any minimum but the start. A hop's end may fall further. A single hop may be undone, so these aren't the activation energies of diffusion. Climbing-image nudged elastic bands (NEBs) ran towards the likeliest neighbouring minima. A saddle was sought at each hump, and any that converged was relaxed down both sides, until saddles, or NEBs with no hump, joined the two ends, or a few rounds had run. The lowest hops found are given, with each sort of end in turn. Rates are from harmonic transition-state theory with quantum modes and no thermal expansion, times Skodje and Truhlar's tunnelling factor for a parabolic barrier. A prefactor is one saddle's rate divided by exp(−barrier/kT), so it includes the zero-point energy, which the barrier leaves out. Every method's rate has r²SCAN's prefactor, in which any other mode within 15 cm⁻¹ of zero counts as 15. The modes are the whole cell's, at the lower cutoff. Structures and charges are r²SCAN's. A way that was still unjoined after a few rounds of NEBs was dropped, unless those put it under every joined hop, in which case more were run. In, Ga and Zn count as bonded to O, F or N within 2.65, 2.35 and 2.5 Å, and to Cl within 0.35 more. Two anions are bonded within 2.1 Å, or 2.3 with Cl. A metal's count of O leaves out an added O₂. Its bond to O is broken or made if it passes that length by 0.15 Å on both sides.", "film's_making": "The film is modelled by 8 cubic, periodic and stoichiometric cells of 162 atoms, with no surface and no hydrogen of their own. A learned potential cooled each from a melt, at 10 K/ps from 1,900 to 700 K, at no pressure. r²SCAN relaxed the cells to zero pressure, though a cube keeps a shear stress of about 1 GPa, and aged them: it put a vacancy (neutral, and +2) or a proton at each O, or a hydride beside each metal atom, relaxed, undid that and relaxed again, and kept any form that was over 0.04 eV lower with no O–O or metal–metal bond. A wider search can still find lower ones. A sputtered or ALD film isn't made so, and its structure may differ.", "known_errors": "At 14 sites of seven such defects in two compositions, r²SCAN's search was repeated with about twice the starts and paths. Two, of F and Cl in an O's place, found lower starts and hadn't ended. Of the others' 14 lowest barriers, eight stayed within 0.05 eV, and six fell, by 3 to 23%, so a lower hop is often missed. Converged again in cells four times as large, in r²SCAN at the lower cutoff, 13 barriers moved by 0.06 eV (root mean square; 4% of their mean), and one of them by about 20%. Another, which moves 26 atoms, didn't converge there. At the same structures, 94 r²SCAN barriers, none of them O₂'s, differed in VASP by 0.05 eV (root mean square; 4% of their mean), and the oxide ion's by 9%. Against the RPA at the same structures, 131 barriers of F, Cl, N₂ and the oxide ion differed by 8% in r²SCAN, 4% in HSE06, 5% in DD-PBE0 and 14% in HISS (root mean squares, over their mean of 1.3 eV). These defects' prefactors weren't tested, and nor was the harmonic approximation.", "lab_check": "We know of no measured barrier or rate that is surely this defect's, so these values are unchecked.", "cell": {"atoms": "Ga36 Zn36 O90", "side_Å": 12.7, "film's_density_g/cm³": 5.17}, "site": "cell 5, site 101, an O that was chosen beside its cell's widest void", "charges": [{"charge": "0", "start": {"it_is": "a triplet O₂ molecule", "bonds": ["O–O at 1.207 Å"], "its_anions": [{"atom": "O", "its_metals_(and_how_many_O_each_has)": "Zn at 2.46 Å (4 O)", "Bader_charge_e": -0.08, "spin": 0.9}, {"atom": "O", "its_metals_(and_how_many_O_each_has)": "none", "Bader_charge_e": -0.01, "spin": 0.96}]}, "other_charges'_lowest_forms,_with_electrons_at_the_conduction_edge": {"−1": {"away_Å": 1.4, "over_this_start,_with_that_move_but_no_barrier_eV": {"r²SCAN": -0.37, "HSE06": -0.66, "DD-PBE0": -1.2, "HISS": -1.12, "HSE06, relaxed": -0.68}}, "−2": {"away_Å": 2.0, "over_this_start,_with_that_move_but_no_barrier_eV": {"r²SCAN": -1.12, "HSE06": -1.62, "DD-PBE0": -2.64, "HISS": -2.4, "HSE06, relaxed": -1.65}}}, "search": "12 relaxations at neighbouring places, 15 NEBs and 12 saddles, some of which may be the same", "hops": [{"hop": "O₂ moves to another place", "its_move_Å": 4.0, "saddles_on_the_way": 1, "film's_change": {"furthest_move": "O by 4.17 Å", "move_over_0.5_Å": "11 O, 3 Zn and 1 Ga", "bonds_broken": "6 Zn–O", "bonds_made": "3 Zn–O"}, "saddle": {"its_unstable_mode_moves_most": "O", "bonds": ["O–O at 1.218 Å"], "its_anions": [{"atom": "O", "its_metals_(and_how_many_O_each_has)": "Zn at 2.36 Å (3 O)", "Bader_charge_e": -0.05, "spin": 0.92}, {"atom": "O", "its_metals_(and_how_many_O_each_has)": "none", "Bader_charge_e": -0.06, "spin": 0.91}], "moving_O's_metals": "Zn at 2.36 Å (3 O)", "atoms_within_3.5_Å_of_the_moving_O_xyz": "O 0.00 0.00 0.00; O -0.71 -0.99 -0.06; Zn -0.75 0.21 2.23; O 0.12 -0.51 -2.40; O 0.55 -1.16 2.21; O -1.25 1.89 1.41; Ga -1.44 0.33 -2.25; O 2.07 -2.10 -0.37; Zn 0.92 -2.71 1.00; O -2.67 1.05 -1.06; O 2.60 0.97 -1.39; O -0.22 2.99 -1.33; Zn 1.66 2.67 -0.96; Ga 1.73 0.25 -2.79; Zn 3.25 -0.54 -0.27", "imaginary_wavenumber_cm⁻¹": 90}, "end": {"it_is": "a triplet O₂ molecule", "bonds": ["O–O at 1.216 Å"], "its_anions": [{"atom": "O", "its_metals_(and_how_many_O_each_has)": "Zn at 2.16 Å (3 O)", "Bader_charge_e": -0.15, "spin": 0.79}, {"atom": "O", "its_metals_(and_how_many_O_each_has)": "Zn at 2.44 Å (4 O)", "Bader_charge_e": -0.03, "spin": 0.91}]}, "end_over_the_start_eV": {"r²SCAN": 1.11, "HSE06": 1.19, "DD-PBE0": 1.17, "HISS": 1.2}, "barrier_eV": {"r²SCAN": 1.39, "HSE06": 1.38, "DD-PBE0": 1.37, "HISS": 1.43, "HSE06, relaxed": 1.38}, "barrier's_range_across_methods": {"eV": 0.07, "percent_of_their_mean": 5}, "zero-point_change_eV": 0.01, "rates": {"100 °C": {"prefactor_THz": 1.5, "log10_of_the_rate_per_second": {"r²SCAN": -6.7, "HSE06": -6.5, "DD-PBE0": -6.3, "HISS": -7.2, "HSE06, relaxed": -6.5}, "range_in_decades": 0.9}, "250 °C": {"prefactor_THz": 1.6, "log10_of_the_rate_per_second": {"r²SCAN": -1.2, "HSE06": -1.1, "DD-PBE0": -1.0, "HISS": -1.6, "HSE06, relaxed": -1.1}, "range_in_decades": 0.6}, "400 °C": {"prefactor_THz": 1.6, "log10_of_the_rate_per_second": {"r²SCAN": 1.8, "HSE06": 1.9, "DD-PBE0": 2.0, "HISS": 1.5, "HSE06, relaxed": 1.9}, "range_in_decades": 0.5}}, "notes": ["At the end, relaxing in HSE06 led to another structure, with a move of 0.6 Å, so that has no value.", "Much of the cell rearranges on the way, so its barrier and prefactor may depend strongly on the cell's size."]}], "barriers_of_the_other_hops_that_were_found,_in_r²SCAN_at_the_lower_cutoff_eV": [1.53, 1.59, 3.22], "notes": ["In r²SCAN, HSE06, DD-PBE0, HISS and relaxed HSE06, another charge's lowest form lies under the top of every hop that was found, so it may sooner change its charge in a film that has free electrons. Doing so in place may take more."]}], "note_on_the_runs": "A run of rough relaxations has up to four, with the time of all and the steps of the longest.", "run_times": ["rough r²SCAN relaxations of a search, in our DFT code, 3 runs (164 atoms): 1,075 to 1,751 s each on 8 vCPUs (AMD EPYC, Intel Xeon).", "rough r²SCAN bands, with their saddles and descents, in our DFT code, 15 runs (164 atoms): 329 to 12,744 s each on 8 vCPUs (AMD EPYC, Intel Xeon).", "r²SCAN saddle search and single point, in our DFT code (164 atoms): 523 s on 16 vCPUs (AMD EPYC).", "single points in HSE06, DD-PBE0, HISS, with the search for lower states, in our DFT code, 2 runs (164 atoms): 179 to 201 s each on one H100.", "HSE06 saddle search and single point, in our DFT code (164 atoms): 97 s on one H100.", "r²SCAN relaxation and single point, in our DFT code (164 atoms): 633 s on 16 vCPUs (Intel Xeon).", "HSE06 relaxation and single point, in our DFT code (164 atoms): 70 s on one H100.", "the whole cell's rough r²SCAN force constants, by finite differences, in our DFT code, 2 runs (164 atoms): 263 to 315 s each on one H100."]}